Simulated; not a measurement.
{"formula": "Li10B14O25Br2", "space_group": "F23", "property": "effective masses", "method": {"name": "r²SCAN without spin–orbit coupling or phonons, as the bare bands' conductivity masses, averaged over each edge's carriers at 300 K", "program": "The DFT code and BoltzTraP2 26.3.1", "known_error": "We have no test on bands as narrow as its holes', whose masses depend strongly on the functional, and whose real carriers often hop as small polarons, while in our tests the electrons' masses of 12 semiconductors were 8% off HSE06's."}, "notes": ["The distance to the next band is the least at one k-point, among the states within 0.1 eV of the edge.", "A density-of-states mass gives the effective density of states at 300 K, and can lie under the conductivity mass where a band isn't parabolic.", "The remaining notes are on the crystal's structure and ground state.", "The gap in r²SCAN is typically 20 to 30% too narrow, by our tests."], "values": {"electron_mass_mₑ": 1.9, "electron_density_of_states_mass_mₑ": 1.7, "effective_density_of_conduction_states_at_300_K_per_cm3": 5.3e+19, "conduction_bottom_at": "Γ", "distance_to_the_next_conduction_band_eV": 0.94, "hole_mass_mₑ": 30, "hole_density_of_states_mass_mₑ": 21, "effective_density_of_valence_states_at_300_K_per_cm3": 2.3e+21, "valence_top_at": "X", "distance_to_the_next_valence_band_eV": 0.0}, "structure": {"cell": {"a": 12.153}, "sites": [["Li", "16e", 0.119, 0.119, 0.119], ["Li", "24f", 0.2876, 0, 0], ["B", "16e", 0.3311, 0.3311, 0.3311], ["B", "16e", 0.8504, 0.8504, 0.8504], ["B", "24g", 0.5008, 0.25, 0.25], ["O", "4c", 0.25, 0.25, 0.25], ["O", "48h", 0.0678, 0.1516, 0.7723], ["O", "48h", 0.0703, 0.2313, 0.347], ["Br", "4a", 0, 0, 0], ["Br", "4b", 0.5, 0.5, 0.5]], "relaxed_in": "r²SCAN", "starting_structure": "a guess, made by putting other elements into another crystal's structure, and relaxing or resizing it with learned potentials"}, "ground_state": {"method": "r²SCAN", "program": "dft", "energy_above_hull_meV_per_atom": 0, "magnetic_order": "none"}, "run_times": {"this_property": ["r²SCAN single point with band energies, 5 runs (51 atoms, 3×3×3 k-mesh): from 12 s (bands at 11 k-points) to 2.9 min (bands at 320 k-points) on 16 vCPUs (Intel Xeon), summing to 5.9 min.", "BoltzTraP2, band interpolation and Boltzmann transport (51 atoms, 15 bands, 67 irreducible k-points): 7 s on 4 vCPUs (AMD EPYC).", "Together these used 95 vCPU-minutes."]}}